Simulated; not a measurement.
{"title": "Ordered monolayers of R–CH=CH₂ (R = ethyl) on Si(100)-(2×1), with one H on each dimer atom", "method": "Plane-wave PAW DFT in VASP 6.6.1, at 0 K with no vibrations. rev-vdW-DF2 relaxed the structures, and r²SCAN+rVV10, optB88-vdW and BEEF-vdW are single points on those. The three vdW-DFs use VASP's recommended PAW datasets at 500 eV, and r²SCAN+rVV10 harder ones at 600 eV. The single points have real-space projectors, a dipole correction and on a metal a finer mesh of k-points than the relaxations. Smearing is Gaussian, of 0.15 eV on a metal and otherwise 0.03, and energies are extrapolated to none. At each density, rigid molecules with extended chains were packed from random starts, the learned potential PET-MAD-S with D3 relaxed and varied the best of those, and DFT relaxed the lowest few. The free molecule is the lowest of up to four conformers, with its chain extended.", "known_errors": "This kind of calculation missed our marks against measured monolayers, each of which was compared at its measured density, or else at the one with the lowest energy per molecule. For 33 layers the change of work function was off by 0.5 to 0.6 eV (69 to 87%, by the functional), mostly too negative, which is about as poor as guessing one value. Only 8 of those were measured from a clean face, and there rev-vdW-DF2 was off by 0.4 eV (56%). The tilts of 22 were off by 23° (109%), mostly too large. The thicknesses of 13 were off by 18%, and the densities of 18 by 19%, both mostly too small. The energies are unchecked. A second, harder search of 55 random layers found a packing over 0.1 eV lower for 3 of them, by up to 0.3 eV (16%). It moved their changes of work function, which depend strongly on the packing, by about 0.14 eV (12%) on average, and by up to 1.6 eV. Finer k-points moved 16 layers' energies by at most 0.02 eV (0.3% on average). The layer is a perfect crystal with at most three molecules in its cell, on a flat face. So small a cell can space the heads unevenly, which overstates a layer's crowding. A real layer has disordered chains, domains and pinholes, and may rebuild the face, as thiolates do on Cu, Ag and Au by binding adatoms. The search started from the stated form of the head, with acidic protons free to move, so another form may be lower. No barrier to forming the layer, or to its falling apart, was calculated. The energies leave out the entropy that a gas loses on binding, and any solvent, so they don't by themselves say which density forms. ", "face": {"name": "Si(100)-(2×1), with one H on each dimer atom", "made": "The slab was cut from the bulk crystal, with 7 atomic layers and an H-capped back. The lowest 2 layers and their H are held. It keeps the lattice constants of r²SCAN+rVV10, and was relaxed again in each layer's own cell.", "caveat": "This is the flat monohydride, whereas a wafer that was last cleaned in HF is rougher and richer in H."}, "molecule": {"formula": "C₄H₈", "smiles": "C=CCC", "R": "ethyl"}, "equation": "Si–H* + R–CH=CH₂ → Si–CH₂CH₂R*", "notation": "* marks what is on the face, and a negative energy is downhill from the clean face and the gas. A tilt is from the face's normal, and the thickness runs from the clean face's highest atom to each molecule's highest, both other than H, and is averaged over the cell's molecules. The change of work function is that of the vacuum level over the face, against that under the slab. It leaves out band bending.", "layers": [{"molecules_per_nm²": 3.38, "area_per_molecule_Å²": 29.5, "molecules_in_the_cell": 2, "k_points": "2×3", "energy_of_the_equation_per_molecule_eV": {"rev-vdW-DF2": -1.56, "r²SCAN+rVV10": -1.65, "optB88-vdW": -1.62, "BEEF-vdW": -1.27}, "energy_per_area_in_rev-vdW-DF2_eV_per_nm²": -5.3, "change_of_work_function_eV": {"rev-vdW-DF2": -0.69, "r²SCAN+rVV10": -0.68, "optB88-vdW": -0.68, "BEEF-vdW": -0.69}, "thickness_Å": 3.8, "each_molecule's_bonds_to_the_face_Å": ["C–Si 1.91", "C–Si 1.91"], "packings_relaxed_with_the_potential": 80, "DFT's_other_packings_above_it_eV_per_molecule": [0.0, 0.04]}], "structure_of_one_layer": {"molecules_per_nm²": 3.38, "cell_Å": [[8.154, -2.718, 0.0], [5.436, 5.436, 0.0], [0.0, 0.0, 36.0]], "atoms_Å": ["Si -0.00 -0.00 1.93 held", "H 4.63 4.63 1.01 held", "H 0.81 0.81 1.01 held", "Si 5.44 0.00 1.93 held", "H 4.63 -0.80 1.00 held", "H 6.24 0.80 1.00 held", "Si 4.08 1.36 3.29 held", "Si 9.51 1.36 3.29 held", "Si 2.74 -0.02 4.65", "Si 8.13 0.02 4.65", "Si 4.08 -1.36 6.09", "Si 1.36 1.36 5.94", "Si 8.16 2.70 7.50", "Si -0.00 0.01 7.27", "Si 6.87 -1.43 8.78", "Si 4.00 1.41 8.74", "Si 11.38 2.21 10.01", "Si 2.19 0.50 9.94", "H 2.53 0.16 11.37", "Si 2.72 2.72 1.93 held", "H 1.91 1.91 1.01 held", "H 3.52 3.52 1.01 held", "Si 8.15 2.72 1.93 held", "H 7.35 1.91 1.00 held", "H 8.96 3.52 1.00 held", "Si 6.79 4.08 3.29 held", "Si 6.79 -1.36 3.29 held", "Si 5.46 2.70 4.65", "Si 10.85 2.74 4.65", "Si 6.80 1.35 6.09", "Si 4.08 4.08 5.94", "Si 5.44 -0.01 7.50", "Si 2.72 2.72 7.27", "Si 9.59 1.29 8.78", "Si 6.72 4.13 8.74", "Si 8.67 -0.51 10.01", "Si 4.91 3.22 9.94", "H 5.24 2.88 11.37", "C 11.13 2.65 11.85", "C 10.35 3.94 12.11", "C 10.40 4.39 13.57", "C 9.66 5.71 13.84", "H 12.14 2.73 12.28", "H 10.65 1.80 12.36", "H 10.74 4.76 11.47", "H 9.29 3.81 11.80", "H 9.99 3.60 14.22", "H 11.46 4.50 13.87", "H 10.01 6.50 13.16", "H 8.58 5.60 13.68", "H 9.82 6.06 14.87", "C 8.41 -0.06 11.85", "C 7.63 1.22 12.11", "C 7.68 1.68 13.57", "C 6.95 2.99 13.83", "H 9.43 0.01 12.28", "H 7.93 -0.92 12.36", "H 8.02 2.04 11.46", "H 6.58 1.09 11.80", "H 7.27 0.88 14.22", "H 8.75 1.78 13.86", "H 5.86 2.88 13.68", "H 7.11 3.34 14.86", "H 7.29 3.78 13.15"]}, "run_times": ["rev-vdW-DF2 relaxation of a molecule in VASP, with the learned potential PET-MAD-S choosing the steps, 2 runs (12 atoms): 174 to 209 s each on 32 vCPUs (AMD EPYC).", "single points of a molecule in VASP, in rev-vdW-DF2, optB88-vdW, BEEF-vdW (12 atoms): 197 s on 32 vCPUs (AMD EPYC).", "single points of a molecule in VASP, in r²SCAN+rVV10 (12 atoms): 219 s on 32 vCPUs (AMD EPYC).", "search over packings with the learned potential PET-MAD-S and D3 (64 atoms): 367 s on 32 vCPUs (AMD EPYC).", "rev-vdW-DF2 relaxation in VASP, with the learned potential PET-MAD-S choosing the steps, 3 runs (64 atoms): 236 to 417 s each on 32 vCPUs (AMD EPYC).", "rev-vdW-DF2 relaxation in VASP, with the learned potential PET-MAD-S choosing the steps, 3 runs (40 atoms): 292 to 793 s each on 16 vCPUs (AMD EPYC).", "single points in VASP, in rev-vdW-DF2, optB88-vdW, BEEF-vdW (64 atoms): 248 s on 32 vCPUs (AMD EPYC).", "single points in VASP, in r²SCAN+rVV10, 2 runs (40 to 64 atoms): 252 to 294 s each on 32 vCPUs (AMD EPYC).", "single points in VASP, in rev-vdW-DF2, with spin (64 atoms): 223 s on 32 vCPUs (AMD EPYC).", "single points in VASP, in rev-vdW-DF2, optB88-vdW, BEEF-vdW (40 atoms): 379 s on 16 vCPUs (AMD EPYC)."]}